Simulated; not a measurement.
{"title": "F dissolved in Ti₂AlC, between its sites and at its vacancies", "series": ["F in conducting carbides, at vacancies", "F in conducting carbides, between the sites", "Light impurities in Ti₂AlC, at Al vacancies", "Light impurities in Ti₂AlC, at C vacancies", "Light impurities in Ti₂AlC, at Ti vacancies", "Light impurities in Ti₂AlC, between the sites"], "method": "Plane-wave PAW DFT in VASP 6.6.1, in a neutral periodic cell of the ideal crystal, of fixed size, with no spin–orbit coupling. The supercells have no spin, though PBEsol tested the guest's main structures for a moment. The learned potentials PET-OMat-S 1.0 and PET-MAD-S 1.6 proposed structures and shaped the optimiser's steps, and give none of the values. r²SCAN relaxed them with quicker settings: a coarse 2×2×2 k-mesh, a smearing of 0.2 eV, a cutoff of 400 eV, and softer PAW datasets, some with fewer semicore shells. Those also gave the guest's force constants, by central differences with the host held still. Its final energies are single points at 500 eV, with the recommended or harder datasets, on a 5×5×4 mesh in the coarse mesh's density (Harris's energy), extrapolated from a smearing of 0.1 eV to none. For those each structure was given any symmetry that it had within 0.1 Å, and stretched to those datasets' lattice, which was relaxed at 800 eV. r²SCAN+rVV10, PBEsol and RPBE gave single points at those structures on the coarse mesh, stretched to each one's own lattice (for r²SCAN+rVV10 only to first order, by the pressure), and take r²SCAN's correction for the mesh and its force constants. Each relaxed its own gases and elements.", "search": "Each potential relaxed the guest from starts all over the crystal and within 2.8 Å of each vacancy, and shook the lowest forms. Forms with a neighbour of another element in the vacancy, and the guest at that neighbour's site, were also sought. r²SCAN screened the unlike low ones by single points, and relaxed the likeliest. A lower form can be missed, and the guest meets no other defect or guest. Twenty random cases were searched again, harder and from another seed but with the same potentials. They gave no lower interstitial, and one trap that was 0.04 eV lower. ", "definitions": "A solution energy is that of putting one guest atom in the crystal, in the lowest form found, and is positive where that costs energy. It's static unless it has the zero-point energies, of the guest and the gas alone. At a vacancy the guest may take the empty site or lie beside it, and the removed atom joins its own pure element (face-centred cubic Al; diamond; hexagonal close-packed Ti), so those energies are lower in a crystal that is poor in that element, and the sites are not for one equilibrium. A binding energy is that gained when an interstitial guest meets a vacancy that is already there. A solubility is the guests per host atom in equilibrium with 1 bar of each named gas, for an ideal gas and guests that don't meet. Above about −2 it only says how far the guest's activity must fall for the solution to be dilute, and any compound that the guest forms with the host would cap it. Values at a temperature count the guest's own harmonic vibrations and its equivalent places, but not the host's vibrations, expansion, melting or changes of phase, which can be worth a decade or two. A relaxation volume is the defect's swelling of the crystal at a fixed shape: the rise in the cell's pressure times its volume, over the bulk modulus for an even scaling of the perfect crystal. A free crystal's can differ much where the crystal is anisotropic or its atoms shift under pressure, and a small one even in sign. The strain energy is roughly what the even swelling would release, and hasn't been taken off.", "known_errors": "We found no sound measurement for this sort of guest and host, so these values are unchecked. In tests, a still finer mesh moved solution and binding energies by up to 0.07 eV (6%) in eight cases, harder datasets at 600 eV by up to 0.04 eV (1%) in six, and a self-consistent density moved five solution energies by up to 0.03 eV (1%). Seventeen metals' vacancies were within 3% of a second program's. The fine mesh's own correction can be 0.6 eV (20 to 60%), so the other methods, which borrow it, aren't wholly independent. The cell's size wasn't tested. Relaxation volumes come from the coarse mesh, and were up to 12% off for five interstitials, and probably about 20% for copper's vacancy, though one doubtful test gave 50%.", "host": {"name": "Ti₂AlC", "structure": "layered MAX phase", "space_group": "P6_3/mmc (194)", "r²SCAN lattice constants, Å": [3.057, 3.057, 13.713], "r²SCAN bulk modulus, under a uniform stretch with no relaxation, GPa": 170, "supercell": "128 sites, about 12 Å or more from their images", "formation energy, eV per atom": {"r²SCAN": -0.82, "r²SCAN+rVV10": -0.82, "PBEsol": -0.76, "RPBE": -0.73}, "r²SCAN mean Bader charges, e": {"Ti": 1.42, "Al": -0.82, "C": -2.02}}, "forms": {"as an interstitial": {"solution energy, eV": {"from F₂ gas": {"static": {"r²SCAN": -3.21, "r²SCAN+rVV10": -3.32, "PBEsol": -2.99, "RPBE": -2.58}, "with zero-point energies": {"r²SCAN": -3.21, "r²SCAN+rVV10": -3.31, "PBEsol": -2.99, "RPBE": -2.57}}, "from HF, leaving H₂": {"static": {"r²SCAN": -0.39, "r²SCAN+rVV10": -0.5, "PBEsol": -0.19, "RPBE": 0.12}, "with zero-point energies": {"r²SCAN": -0.47, "r²SCAN+rVV10": -0.57, "PBEsol": -0.27, "RPBE": 0.05}}}, "agreement": "r²SCAN, r²SCAN+rVV10, PBEsol and RPBE put the static solution energy from F₂ gas from -3.32 to -2.58 eV, a spread of 23% of r²SCAN's value.", "log₁₀ of the solubility in this form": {"under F₂": {"100 °C": {"r²SCAN": 38.8, "r²SCAN+rVV10": 40.2, "PBEsol": 35.8, "RPBE": 30.2}, "400 °C": {"r²SCAN": 19.6, "r²SCAN+rVV10": 20.4, "PBEsol": 18.0, "RPBE": 14.8}, "800 °C": {"r²SCAN": 10.8, "r²SCAN+rVV10": 11.3, "PBEsol": 9.8, "RPBE": 7.8}}, "under HF and H₂": {"100 °C": {"r²SCAN": 1.4, "r²SCAN+rVV10": 2.9, "PBEsol": -1.3, "RPBE": -5.5}, "400 °C": {"r²SCAN": -1.3, "r²SCAN+rVV10": -0.5, "PBEsol": -2.7, "RPBE": -5.1}, "800 °C": {"r²SCAN": -2.4, "r²SCAN+rVV10": -1.9, "PBEsol": -3.3, "RPBE": -4.8}}}, "r²SCAN's lowest form": {"form": "The guest lies 1.76 Å from the nearest site, which is one of Al.", "guest's nearest atoms' distances, Å": {"Al": [2.14, 2.14, 2.14], "Ti": [2.22, 2.22]}, "guest's Bader charge, e": -1.03, "guest's Bader volume, Å³": 11.0, "quanta of the guest's vibrations, meV": [21, 21, 35], "relaxation volume, Å³": 0.9, "strain energy of the fixed cell, eV": 0.0, "atoms around the guest (x y z from it, Å)": "Al 1.85 1.07 0.00; Al 0.00 -2.14 0.00; Al -1.85 1.07 0.00; Ti 0.00 0.00 2.22; Ti 0.00 0.00 -2.22; Al -3.04 -1.76 0.00; Al 3.04 -1.76 0.00; Al 0.00 3.51 0.00"}}, "at the Al vacancy": {"lone vacancy's formation energy, eV": {"r²SCAN": 3.06, "r²SCAN+rVV10": 3.17, "PBEsol": 3.02, "RPBE": 2.76}, "solution energy, with the making of the vacancy, eV": {"from F₂ gas": {"static": {"r²SCAN": -1.95, "r²SCAN+rVV10": -1.95, "PBEsol": -1.65, "RPBE": -1.49}, "with zero-point energies": {"r²SCAN": -1.92, "r²SCAN+rVV10": -1.93, "PBEsol": -1.63, "RPBE": -1.46}}, "from HF, leaving H₂": {"static": {"r²SCAN": 0.88, "r²SCAN+rVV10": 0.87, "PBEsol": 1.15, "RPBE": 1.2}, "with zero-point energies": {"r²SCAN": 0.82, "r²SCAN+rVV10": 0.81, "PBEsol": 1.09, "RPBE": 1.15}}}, "binding energy, eV": {"static": {"r²SCAN": 1.79, "r²SCAN+rVV10": 1.8, "PBEsol": 1.68, "RPBE": 1.67}, "with zero-point energies": {"r²SCAN": 1.77, "r²SCAN+rVV10": 1.78, "PBEsol": 1.66, "RPBE": 1.65}}, "agreement": "r²SCAN, r²SCAN+rVV10, PBEsol and RPBE put the static binding energy from 1.67 to 1.80 eV, a spread of 7% of r²SCAN's value.", "log₁₀ of the vacancies per host atom that would trap half of the guests": {"100 °C": {"r²SCAN": -24.5, "r²SCAN+rVV10": -24.6, "PBEsol": -23.0, "RPBE": -22.9}, "400 °C": {"r²SCAN": -13.8, "r²SCAN+rVV10": -13.8, "PBEsol": -12.9, "RPBE": -12.8}, "800 °C": {"r²SCAN": -8.8, "r²SCAN+rVV10": -8.8, "PBEsol": -8.2, "RPBE": -8.2}}, "in r²SCAN": {"form": "The guest lies 1.08 Å from the nearest site, which is one of Al. Site with no atom of its own within 0.7 Å: Al (1.1 Å from the guest).", "guest's nearest atoms' distances, Å": {"Ti": [2.1, 2.1, 2.1]}, "guest's Bader charge, e": -0.84, "guest's Bader volume, Å³": 12.2, "quanta of the guest's vibrations, meV": [36, 36, 44], "relaxation volume, Å³": -0.7, "strain energy of the fixed cell, eV": 0.0, "atoms around the guest (x y z from it, Å)": "Ti 0.00 1.74 1.18; Ti 1.51 -0.87 1.18; Ti -1.51 -0.87 1.18; C 1.53 0.88 2.33; C -1.53 0.88 2.33; C 0.00 -1.76 2.33; Al 1.58 -2.74 -1.09; Al -1.58 2.74 -1.09; Al -1.58 -2.74 -1.09; Al -3.16 0.00 -1.09; Al 1.58 2.74 -1.09; Al 3.16 0.00 -1.09"}}, "at the C vacancy": {"lone vacancy's formation energy, eV": {"r²SCAN": 3.38, "r²SCAN+rVV10": 3.4, "PBEsol": 3.17, "RPBE": 3.0}, "solution energy, with the making of the vacancy, eV": {"from F₂ gas": {"static": {"r²SCAN": -1.26, "r²SCAN+rVV10": -1.37, "PBEsol": -1.22, "RPBE": -0.75}, "with zero-point energies": {"r²SCAN": -1.23, "r²SCAN+rVV10": -1.35, "PBEsol": -1.2, "RPBE": -0.72}}, "from HF, leaving H₂": {"static": {"r²SCAN": 1.56, "r²SCAN+rVV10": 1.45, "PBEsol": 1.58, "RPBE": 1.95}, "with zero-point energies": {"r²SCAN": 1.51, "r²SCAN+rVV10": 1.39, "PBEsol": 1.52, "RPBE": 1.9}}}, "binding energy, eV": {"static": {"r²SCAN": 1.43, "r²SCAN+rVV10": 1.46, "PBEsol": 1.4, "RPBE": 1.17}, "with zero-point energies": {"r²SCAN": 1.41, "r²SCAN+rVV10": 1.44, "PBEsol": 1.38, "RPBE": 1.15}}, "agreement": "r²SCAN, r²SCAN+rVV10, PBEsol and RPBE put the static binding energy from 1.17 to 1.46 eV, a spread of 20% of r²SCAN's value.", "log₁₀ of the vacancies per host atom that would trap half of the guests": {"100 °C": {"r²SCAN": -19.3, "r²SCAN+rVV10": -19.6, "PBEsol": -18.8, "RPBE": -15.7}, "400 °C": {"r²SCAN": -10.7, "r²SCAN+rVV10": -10.9, "PBEsol": -10.5, "RPBE": -8.7}, "800 °C": {"r²SCAN": -6.7, "r²SCAN+rVV10": -6.8, "PBEsol": -6.6, "RPBE": -5.5}}, "in r²SCAN": {"form": "The guest is on a site of C, 0.0 Å from its centre.", "guest's nearest atoms' distances, Å": {"Ti": [2.21, 2.21, 2.21, 2.21, 2.21, 2.21]}, "guest's Bader charge, e": -0.89, "guest's Bader volume, Å³": 9.3, "quanta of the guest's vibrations, meV": [34, 43, 43], "relaxation volume, Å³": -3.6, "strain energy of the fixed cell, eV": 0.0, "atoms around the guest (x y z from it, Å)": "Ti 0.00 -1.85 -1.21; Ti -1.60 0.92 -1.21; Ti 1.60 0.92 -1.21; Ti -1.60 -0.92 1.21; Ti 1.60 -0.92 1.21; Ti 0.00 1.85 1.21; C 1.52 -2.63 0.00; C -1.52 2.63 0.00; C -1.52 -2.63 0.00; C -3.04 0.00 0.00; C 1.52 2.63 0.00; C 3.04 0.00 0.00"}}, "at the Ti vacancy": {"lone vacancy's formation energy, eV": {"r²SCAN": 4.54, "r²SCAN+rVV10": 4.66, "PBEsol": 4.5, "RPBE": 4.2}, "solution energy, with the making of the vacancy, eV": {"from F₂ gas": {"static": {"r²SCAN": -0.58, "r²SCAN+rVV10": -0.57, "PBEsol": -0.27, "RPBE": -0.15}, "with zero-point energies": {"r²SCAN": -0.56, "r²SCAN+rVV10": -0.54, "PBEsol": -0.24, "RPBE": -0.12}}, "from HF, leaving H₂": {"static": {"r²SCAN": 2.25, "r²SCAN+rVV10": 2.25, "PBEsol": 2.53, "RPBE": 2.55}, "with zero-point energies": {"r²SCAN": 2.19, "r²SCAN+rVV10": 2.19, "PBEsol": 2.47, "RPBE": 2.49}}}, "binding energy, eV": {"static": {"r²SCAN": 1.91, "r²SCAN+rVV10": 1.91, "PBEsol": 1.78, "RPBE": 1.77}, "with zero-point energies": {"r²SCAN": 1.89, "r²SCAN+rVV10": 1.9, "PBEsol": 1.76, "RPBE": 1.76}}, "agreement": "r²SCAN, r²SCAN+rVV10, PBEsol and RPBE put the static binding energy from 1.77 to 1.91 eV, a spread of 7% of r²SCAN's value.", "log₁₀ of the vacancies per host atom that would trap half of the guests": {"100 °C": {"r²SCAN": -25.8, "r²SCAN+rVV10": -25.9, "PBEsol": -24.1, "RPBE": -24.0}, "400 °C": {"r²SCAN": -14.3, "r²SCAN+rVV10": -14.4, "PBEsol": -13.4, "RPBE": -13.3}, "800 °C": {"r²SCAN": -9.0, "r²SCAN+rVV10": -9.1, "PBEsol": -8.4, "RPBE": -8.4}}, "the lone vacancy, in r²SCAN": "Its lowest form found isn't the plain one. Site with no atom of its own within 0.7 Å: Al (2.9 Å from the emptied site). An atom of Al (0.1 Å from the emptied site) stands on a site of Ti.", "in r²SCAN": {"form": "The guest lies 1.07 Å from the nearest site, which is one of Al. Site with no atom of its own within 0.7 Å: Al (1.1 Å from the guest). An atom of Al (3.9 Å from the guest) stands on a site of Ti.", "guest's nearest atoms' distances, Å": {"Ti": [2.1, 2.12, 2.12]}, "guest's Bader charge, e": -0.84, "guest's Bader volume, Å³": 12.4, "quanta of the guest's vibrations, meV": [34, 34, 44], "relaxation volume, Å³": -2.2, "strain energy of the fixed cell, eV": 0.0, "atoms around the guest (x y z from it, Å)": "Ti 0.00 1.72 -1.20; Ti 1.51 -0.89 -1.19; Ti -1.51 -0.89 -1.19; C 1.53 0.86 -2.35; C -1.53 0.86 -2.35; C 0.00 -1.78 -2.34; Al -3.18 -0.03 1.07; Al 3.18 -0.03 1.07; Al 1.58 -2.76 1.07; Al -1.64 2.73 1.07; Al -1.58 -2.76 1.07; Al 1.64 2.73 1.07"}}}, "run_times": ["a perfect crystal, relaxed in r²SCAN in VASP, 5 runs (1 to 8 atoms): 50 to 968 s each on 32 vCPUs (AMD EPYC).", "a perfect crystal, relaxed in PBEsol in VASP, 4 runs (1 to 8 atoms): 27 to 442 s each on 32 vCPUs (AMD EPYC).", "a perfect crystal, relaxed in RPBE in VASP, 4 runs (1 to 8 atoms): 27 to 431 s each on 32 vCPUs (AMD EPYC, Intel Xeon).", "a perfect crystal, relaxed in r²SCAN+rVV10 in VASP, 4 runs (1 to 8 atoms): 52 to 837 s each on 32 vCPUs (AMD EPYC).", "a reference gas, relaxed in r²SCAN in VASP, with its vibrations, 3 runs (2 atoms): 197 to 355 s each on 16 vCPUs (AMD EPYC, Intel Xeon).", "a reference gas, relaxed in PBEsol in VASP, with its vibrations, 3 runs (2 atoms): 142 to 195 s each on 16 vCPUs (AMD EPYC, Intel Xeon).", "a reference gas, relaxed in RPBE in VASP, with its vibrations, 3 runs (2 atoms): 90 to 153 s each on 16 vCPUs (AMD EPYC).", "a reference gas, relaxed in r²SCAN+rVV10 in VASP, with its vibrations, 3 runs (2 atoms): 550 to 829 s each on 16 vCPUs (AMD EPYC).", "single points in r²SCAN and r²SCAN+rVV10 in VASP, with Bader charges by critic2, and r²SCAN's levels on the fine mesh, 12 runs (127 to 129 atoms): 1,957 to 10,213 s each on 32 vCPUs (AMD EPYC, Intel Xeon).", "a PBEsol single point in VASP, on the coarse mesh, 12 runs (127 to 129 atoms): 644 to 1,252 s each on 16 vCPUs (AMD EPYC, Intel Xeon).", "a RPBE single point in VASP, on the coarse mesh, 12 runs (127 to 129 atoms): 782 to 1,159 s each on 16 vCPUs (AMD EPYC, Intel Xeon).", "a search for forms and paths with the learned potential PET-OMat-S 1.0, which only proposes structures (129 atoms): 1,317 s on 8 vCPUs (AMD EPYC).", "a search for forms and paths with the learned potential PET-MAD-S 1.6, which only proposes structures (129 atoms): 2,725 s on 8 vCPUs (AMD EPYC).", "the choice of the next runs, with any further paths from the learned potential PET-OMat-S 1.0, 10 runs: 2 to 482 s each on 4 vCPUs (AMD EPYC, Intel Xeon).", "a r²SCAN single point in VASP, to screen a proposed structure, 36 runs (127 to 129 atoms): 571 to 1,174 s each on 16 vCPUs (AMD EPYC, Intel Xeon).", "a r²SCAN relaxation in VASP, with the guest's force constants, 5 runs (128 to 129 atoms): 1,701 to 3,119 s each on 32 vCPUs (AMD EPYC, Intel Xeon).", "a r²SCAN search for a saddle in VASP, with the guest's force constants and a descent to its ends, 6 runs (129 atoms): 2,088 to 12,010 s each on 32 vCPUs (AMD EPYC, Intel Xeon).", "PBEsol single points in VASP, with and without spin, 5 runs (128 to 129 atoms): 1,637 to 2,296 s each on 16 vCPUs (AMD EPYC, Intel Xeon).", "a search for single sites' forms with the learned potential PET-MAD-S 1.6, which only proposes structures, 3 runs (127 atoms): 262 to 578 s each on 4 vCPUs (AMD EPYC).", "a search for single sites' forms with the learned potential PET-OMat-S 1.0, which only proposes structures, 6 runs (127 atoms): 17 to 530 s each on 4 vCPUs (AMD EPYC, Intel Xeon).", "a r²SCAN relaxation in VASP, 3 runs (127 atoms): 883 to 1,809 s each on 32 vCPUs (AMD EPYC).", "a search for the guest's forms at a vacancy with the learned potential PET-OMat-S 1.0, which only proposes structures, 6 runs (128 atoms): 116 to 268 s each on 8 vCPUs (AMD EPYC, Intel Xeon).", "a search for the guest's forms at a vacancy with the learned potential PET-MAD-S 1.6, which only proposes structures, 3 runs (128 atoms): 134 to 281 s each on 8 vCPUs (AMD EPYC, Intel Xeon)."]}